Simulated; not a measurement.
{"material": "I4/mmm Bi₂O₂Se(112) on P6₃/mmc K₃As(10-10)", "family": "junctions of semiconductors and insulators", "design": {"substrate": "K3As", "film": "Bi2O2Se", "fit": 1}, "method": "One abrupt interface between two stoichiometric slabs in vacuum, at 0 K, with the film strained to the substrate. Indices are on the axes of each space group's standard setting. Each crystal was relaxed beforehand in r²SCAN+rVV10 in VASP. The learned potential PET-MAD ranked its faces and endings, and with D3 chose the arrangement, and but for magnetic metals and some other magnets set the film's thinning and inner displacements and each slab's far face, which DFT holds as they are. r²SCAN+rVV10 in our DFT code (PAW, 480 eV, dipole correction) relaxed up to 6 Å on each side of the interface, and the same atoms of each slab alone, for up to three pairs of endings. The values are those of the pair with the highest work of separation less the cost of its two cuts, which is the potential's less what the bare slabs gain in DFT. Band edges are those of the unstrained bulk crystals in HSE06, plus any spin–orbit shift, lined up by the atoms' potentials in each slab's middle, and followed to the interface along any field there. The spin–orbit shifts of Bi₂O₂Se are HSE06's own, on that build. They're how far the whole zone's edges move, against the mean potential, when the coupling is turned on. The spin–orbit shifts of K₃As are from r²SCAN in VASP. A bare slab's levels follow its field only until a band edge reaches the Fermi level, but the dipole follows it all the way, as the joined cell's levels do.", "check_against_measurements": {"summary": "The valence offsets were compared with published measurements on 103 pairs, whatever face was measured, and the conduction offsets on 40, many of them derived from measured gaps. They were 0.91 and 0.93 eV off (root mean square). Half of the valence offsets were within 0.38 eV, but 19 missed by over 1 eV, and the worst by 3.9 eV. Sorted afterwards, those with a face that is said to be made neutral by a partly filled plane, or with a warning of a field, did no better than predicting no change, and those with a gap of over 6 eV were about 1.2 eV off. The work and the dipole are unchecked. About a fifth of the library was added after this comparison: most of its magnets, ordered alloys and semimetals, every crystal of over 24 atoms, and those with Pr, Nd or a noble gas.", "properties": {"valence offset": {"bar": "missed, with a mean error in a change of 0.92 eV, against a bar of 0.35 and 1.76 for predicting no change", "least_change_taken_as_resolved": "0.95 eV"}, "conduction offset": {"bar": "missed, with a mean error in a change of 0.70 eV, against a bar of 0.35 and 1.42 for predicting no change", "least_change_taken_as_resolved": "0.95 eV"}}}, "known_limit": "Our DFT code often warns that a k-mesh, which is shifted off Γ, lacks the crystal's symmetry. For 107 bulk crystals with that warning, the HSE06 gaps were within 0.1 eV of VASP's. Its effect on the slabs is untested.", "warnings": ["Nothing tests how far the two crystals would react in time, or whether this interface could be grown. Other faces, endings or oxygen contents can give very different values."], "caution": "Some of these results are doubtful; see the notes after them.", "substrate": {"formula": "K3As", "space_group": "P6_3/mmc", "lattice_lengths_A": [5.755, 5.755, 10.17], "face": "(10-10)", "cells_in_the_ending": 1, "outer_planes_before_relaxing": "K, K₂As at 1.7 Å (the cut goes through a plane of K₂, and leaves it partly filled, with K)", "on_the_relaxed_bare_face": "each element's outermost atom lies at a depth of 0.0 Å for K and 1.8 Å for As", "hse06_gap_eV": 0.73, "r2scan_rvv10_gap_without_spin_orbit_coupling_eV": 0.5, "spin_orbit_coupling_included": true, "bare_ionisation_energy_eV": 2.47, "bare_electron_affinity_eV": 1.74}, "film": {"formula": "Bi2O2Se", "space_group": "I4/mmm", "lattice_lengths_A": [3.884, 3.884, 12.224], "face": "(112)", "cells_in_the_ending": 1, "outer_planes_before_relaxing": "Bi, O₂Se at 0.7 Å, Bi at 1.5 Å, Bi at 2.5 Å", "on_the_relaxed_bare_face": "each element's outermost atom lies at a depth of 0.0 Å for Bi, 0.3 Å for O and 0.3 Å for Se", "note": "The lattice lengths are the unstrained crystal's, and the bare levels the strained film's.", "hse06_gap_eV": 0.86, "r2scan_rvv10_gap_without_spin_orbit_coupling_eV": 0.85, "spin_orbit_coupling_included": true, "bare_ionisation_energy_eV": 5.29, "bare_electron_affinity_eV": 4.43}, "fit": "3 cells of Bi₂O₂Se(112) on 2 of K₃As(10-10), with [1-10] along [1-210], in 117.1 Å² and 215 atoms; the film is strained by +4.8% and +1.2% in the plane and −2.0% along its normal", "values": {"valence_offset_eV": null, "conduction_offset_eV": null, "work_of_separation_J_per_m2": 0.86, "shortest_distance_across_A": 2.5, "interface_dipole_eV": null, "alignment": null}, "standard_errors": {"valence_offset_eV": null, "conduction_offset_eV": null, "interface_dipole_eV": null}, "definitions": {"valence_offset_eV": "The film's valence edge less the substrate's.", "conduction_offset_eV": "The film's conduction edge less the substrate's.", "work_of_separation_J_per_m2": "The energy to part the interface into two relaxed slabs, with the film still strained.", "shortest_distance_across_A": "The shortest distance between an atom of the substrate and one of the film.", "interface_dipole_eV": "How far joining raises the film's levels against the substrate's, from where a common vacuum level puts them.", "standard_errors": "Rough allowances for tied endings, a field in a slab, charge in r²SCAN's bands or a semimetal's gap on the k-mesh. They aren't statistical, and leave out the method's own error."}, "search": ["the learned potential PET-MAD, with D3's dispersion, relaxed 32 placings, and has a work of separation of 0.90 J/m² for this one", "K₃As ends, before relaxing and in one cell of its face, in K, K₂As at 1.7 Å (the cut goes through a plane of K₂, and leaves it partly filled, with K)", "Bi₂O₂Se ends, before relaxing and in one cell of its face, in Bi, O₂Se at 0.7 Å, Bi at 1.5 Å, Bi at 2.5 Å"], "other_endings": [], "bonding": "shortest distance across 2.50 Å (O–K, the film's atom first); contacts within 1.17 times their covalent radii and 0.7 Å of both atoms' shortest: O–K 6.0 per nm² at 2.50–2.89 Å, Bi–As 1.7 per nm² at 2.68–2.77 Å, Se–K 3.4 per nm² at 3.04–3.60 Å, Bi–K 3.4 per nm² at 3.27–4.04 Å", "structure": {"cell_A": [[5.755, 0.0, 0.0], [0.0, 20.34, 0.0], [0.0, 0.0, 60.48]], "symbols": "K K K As K K As K K K K As K K As K K K K As K K As K K K K As K K As K K K K As K K As K K K K As K K As K K K K As K K As K K K K As K K As K K K K As K K As K K K K As K K As K Bi O O Se Bi Bi O O Se Bi Bi O O Se Bi Bi O O Se Bi Bi O O Se Bi Bi O O Se Bi Bi O O Se Bi Bi O O Se Bi Bi O O Se Bi Bi O O Se Bi Bi O O Se Bi Bi O O Se Bi Bi O O Se Bi Bi O O Se Bi Bi O O Se Bi Bi O O Se Bi Bi O O Se Bi Bi O O Se Bi Bi O O Se Bi Bi O O Se Bi Bi O O Se Bi Bi O O Se Bi Bi O O Se Bi Bi O O Se Bi Bi O O Se Bi Bi O O Se Bi Bi O O Se Bi", "substrate_atoms": 80, "positions_from_the_learned_potential_A": [[2.88, 7.63, 7.08], [5.75, 4.32, 8.68], [5.75, 0.76, 8.68], [5.75, 7.63, 8.9], [2.87, 5.91, 10.46], [2.87, 9.34, 10.47], [2.87, 2.54, 10.3], [5.75, 7.62, 12.17], [5.75, 2.54, 12.02], [2.88, 4.25, 13.75], [2.88, 0.83, 13.75], [2.88, 7.63, 13.75], [0.0, 5.92, 15.41], [0.0, 9.34, 15.41], [0.0, 2.54, 15.41], [2.88, 7.63, 17.07], [2.88, 2.54, 17.07], [5.75, 4.25, 18.73], [5.75, 0.83, 18.73], [5.75, 7.63, 18.73], [2.88, 5.92, 20.4], [2.88, 9.34, 20.4], [2.88, 2.54, 20.4], [0.0, 7.63, 22.06], [0.0, 2.54, 22.06], [2.88, 4.25, 23.72], [2.88, 0.83, 23.72], [2.88, 7.63, 23.72], [0.0, 5.92, 25.38], [0.0, 9.34, 25.38], [0.0, 2.54, 25.38], [2.85, 7.99, 27.09], [2.85, 3.13, 27.05], [5.67, 4.04, 29.83], [5.66, 0.89, 28.28], [5.71, 7.31, 28.56], [2.8, 6.13, 30.02], [5.56, 7.32, 31.82], [2.78, 2.2, 30.15], [5.62, 0.68, 31.64], [2.88, 17.8, 7.08], [5.75, 14.49, 8.68], [5.75, 10.93, 8.68], [5.75, 17.8, 8.9], [2.87, 16.08, 10.46], [2.87, 19.51, 10.47], [2.87, 12.71, 10.3], [5.75, 17.79, 12.17], [5.75, 12.71, 12.02], [2.88, 14.42, 13.75], [2.88, 11.0, 13.75], [2.88, 17.8, 13.75], [0.0, 16.09, 15.41], [0.0, 19.51, 15.41], [0.0, 12.71, 15.41], [2.88, 17.8, 17.07], [2.88, 12.71, 17.07], [5.75, 14.42, 18.73], [5.75, 11.0, 18.73], [5.75, 17.8, 18.73], [2.88, 16.09, 20.4], [2.88, 19.51, 20.4], [2.88, 12.71, 20.4], [0.0, 17.8, 22.06], [0.0, 12.71, 22.06], [2.88, 14.42, 23.72], [2.88, 11.0, 23.72], [2.88, 17.8, 23.72], [0.0, 16.09, 25.38], [0.0, 19.51, 25.38], [0.0, 12.71, 25.38], [2.9, 17.6, 27.05], [2.98, 12.35, 27.29], [0.32, 14.5, 28.41], [0.02, 10.48, 30.0], [0.0, 17.93, 28.5], [5.12, 16.36, 31.21], [2.68, 19.05, 30.2], [2.64, 13.13, 30.53], [5.5, 13.46, 31.78], [2.63, 10.51, 53.4], [3.96, 5.43, 53.11], [1.3, 5.43, 53.1], [5.49, 9.14, 53.05], [2.63, 7.08, 52.45], [5.51, 4.93, 51.59], [1.22, 6.76, 50.74], [4.02, 6.75, 50.74], [2.61, 10.12, 50.72], [5.5, 8.37, 50.07], [2.63, 6.17, 48.94], [4.05, 7.87, 48.26], [1.19, 7.87, 48.26], [5.49, 11.27, 48.27], [2.62, 9.57, 47.55], [5.5, 7.31, 46.49], [1.17, 9.01, 45.8], [4.07, 9.01, 45.8], [2.61, 5.63, 45.81], [5.5, 10.71, 45.1], [2.63, 8.45, 44.03], [4.05, 10.15, 43.35], [1.19, 10.15, 43.35], [5.49, 6.77, 43.36], [2.62, 5.07, 42.64], [5.5, 9.59, 41.58], [1.17, 11.29, 40.89], [4.07, 11.29, 40.89], [2.61, 7.91, 40.9], [5.5, 6.21, 40.19], [2.63, 10.72, 39.13], [4.05, 5.65, 38.44], [1.19, 5.65, 38.44], [5.49, 9.04, 38.45], [2.65, 7.35, 37.85], [5.53, 5.07, 36.74], [1.18, 6.75, 36.02], [4.07, 6.77, 36.02], [2.58, 10.17, 36.02], [5.53, 8.48, 35.3], [2.64, 6.28, 34.39], [3.97, 7.99, 33.64], [1.32, 8.0, 33.68], [5.44, 10.99, 33.46], [2.68, 9.73, 33.4], [2.63, 3.73, 53.4], [3.96, 18.99, 53.11], [1.3, 18.99, 53.1], [5.49, 2.36, 53.05], [2.63, 0.3, 52.45], [5.51, 18.49, 51.59], [1.22, 20.31, 50.74], [4.02, 20.31, 50.74], [2.61, 3.34, 50.72], [5.5, 1.59, 50.07], [2.63, 19.73, 48.94], [4.05, 1.09, 48.26], [1.19, 1.09, 48.26], [5.49, 4.49, 48.27], [2.62, 2.79, 47.55], [5.5, 0.53, 46.49], [1.17, 2.23, 45.8], [4.07, 2.23, 45.8], [2.61, 19.19, 45.81], [5.5, 3.93, 45.1], [2.63, 1.67, 44.03], [4.05, 3.37, 43.35], [1.19, 3.37, 43.35], [5.49, 20.33, 43.36], [2.62, 18.63, 42.64], [5.5, 2.8, 41.58], [1.17, 4.51, 40.89], [4.07, 4.51, 40.89], [2.61, 1.13, 40.9], [5.5, 19.77, 40.19], [2.63, 3.94, 39.13], [4.05, 19.21, 38.44], [1.19, 19.21, 38.44], [5.49, 2.26, 38.45], [2.69, 0.63, 37.87], [5.56, 18.83, 36.64], [1.24, 0.15, 35.99], [4.14, 0.16, 36.02], [2.58, 3.52, 36.09], [5.63, 1.97, 35.12], [2.7, 20.16, 34.34], [4.08, 1.38, 33.57], [1.38, 1.39, 33.58], [5.52, 4.45, 33.17], [2.78, 3.0, 32.76], [2.63, 17.29, 53.4], [3.96, 12.21, 53.11], [1.3, 12.21, 53.1], [5.49, 15.92, 53.05], [2.63, 13.86, 52.45], [5.51, 11.71, 51.59], [1.22, 13.54, 50.74], [4.02, 13.53, 50.74], [2.61, 16.9, 50.72], [5.5, 15.15, 50.07], [2.63, 12.95, 48.94], [4.05, 14.65, 48.26], [1.19, 14.65, 48.26], [5.49, 18.05, 48.27], [2.62, 16.35, 47.55], [5.5, 14.09, 46.49], [1.17, 15.79, 45.8], [4.07, 15.79, 45.8], [2.61, 12.41, 45.81], [5.5, 17.49, 45.1], [2.63, 15.23, 44.03], [4.05, 16.93, 43.35], [1.19, 16.93, 43.35], [5.49, 13.55, 43.36], [2.62, 11.85, 42.64], [5.5, 16.36, 41.58], [1.17, 18.07, 40.89], [4.07, 18.07, 40.89], [2.61, 14.69, 40.9], [5.5, 12.99, 40.19], [2.63, 17.5, 39.13], [4.05, 12.43, 38.44], [1.19, 12.43, 38.44], [5.49, 15.82, 38.45], [2.57, 14.05, 37.65], [5.47, 11.98, 36.61], [1.05, 13.62, 35.97], [4.07, 13.59, 35.96], [2.71, 17.03, 35.95], [5.39, 15.22, 35.36], [2.63, 13.29, 33.36], [3.98, 14.98, 33.44], [1.15, 14.99, 33.4], [5.73, 18.33, 33.46], [2.4, 16.71, 33.36]], "relaxed_positions_A": [[2.88, 7.63, 7.08], [5.75, 4.32, 8.68], [5.75, 0.76, 8.68], [5.75, 7.63, 8.9], [2.87, 5.91, 10.46], [2.87, 9.34, 10.47], [2.87, 2.54, 10.3], [5.75, 7.62, 12.17], [5.75, 2.54, 12.02], [2.88, 4.25, 13.75], [2.88, 0.83, 13.75], [2.88, 7.63, 13.75], [0.0, 5.92, 15.41], [0.0, 9.34, 15.41], [0.0, 2.54, 15.41], [2.88, 7.63, 17.07], [2.88, 2.54, 17.07], [5.75, 4.25, 18.73], [5.75, 0.83, 18.73], [5.75, 7.63, 18.73], [2.88, 5.92, 20.4], [2.88, 9.34, 20.4], [2.88, 2.54, 20.4], [0.0, 7.63, 22.06], [0.0, 2.54, 22.06], [2.88, 4.25, 23.72], [2.88, 0.83, 23.72], [2.88, 7.63, 23.72], [0.0, 5.92, 25.38], [0.0, 9.34, 25.38], [0.0, 2.54, 25.38], [2.86, 7.95, 27.08], [2.85, 3.13, 27.02], [5.67, 4.06, 29.82], [5.67, 0.92, 28.26], [5.72, 7.3, 28.57], [2.79, 6.16, 30.02], [5.57, 7.37, 31.82], [2.78, 2.21, 30.16], [5.62, 0.61, 31.62], [2.88, 17.8, 7.08], [5.75, 14.49, 8.68], [5.75, 10.93, 8.68], [5.75, 17.8, 8.9], [2.87, 16.08, 10.46], [2.87, 19.51, 10.47], [2.87, 12.71, 10.3], [5.75, 17.79, 12.17], [5.75, 12.71, 12.02], [2.88, 14.42, 13.75], [2.88, 11.0, 13.75], [2.88, 17.8, 13.75], [0.0, 16.09, 15.41], [0.0, 19.51, 15.41], [0.0, 12.71, 15.41], [2.88, 17.8, 17.07], [2.88, 12.71, 17.07], [5.75, 14.42, 18.73], [5.75, 11.0, 18.73], [5.75, 17.8, 18.73], [2.88, 16.09, 20.4], [2.88, 19.51, 20.4], [2.88, 12.71, 20.4], [0.0, 17.8, 22.06], [0.0, 12.71, 22.06], [2.88, 14.42, 23.72], [2.88, 11.0, 23.72], [2.88, 17.8, 23.72], [0.0, 16.09, 25.38], [0.0, 19.51, 25.38], [0.0, 12.71, 25.38], [2.86, 17.56, 27.01], [2.95, 12.35, 27.26], [0.26, 14.49, 28.41], [0.03, 10.5, 29.95], [-0.05, 17.98, 28.49], [5.09, 16.39, 31.19], [2.69, 19.05, 30.11], [2.69, 13.09, 30.56], [5.55, 13.5, 31.78], [2.64, 10.53, 53.43], [3.97, 5.46, 53.14], [1.31, 5.46, 53.14], [5.5, 9.17, 53.08], [2.64, 7.1, 52.48], [5.52, 4.95, 51.62], [1.23, 6.78, 50.78], [4.03, 6.78, 50.78], [2.62, 10.14, 50.76], [5.51, 8.4, 50.11], [2.64, 6.19, 48.98], [4.06, 7.9, 48.29], [1.2, 7.9, 48.29], [5.5, 11.29, 48.3], [2.63, 9.59, 47.59], [5.51, 7.33, 46.52], [1.18, 9.04, 45.84], [4.08, 9.04, 45.84], [2.62, 5.65, 45.85], [5.51, 10.73, 45.13], [2.64, 8.47, 44.07], [4.06, 10.17, 43.38], [1.2, 10.18, 43.38], [5.5, 6.79, 43.39], [2.63, 5.09, 42.68], [5.51, 9.61, 41.62], [1.18, 11.31, 40.93], [4.08, 11.31, 40.93], [2.62, 7.93, 40.94], [5.51, 6.23, 40.22], [2.64, 10.75, 39.16], [4.06, 5.67, 38.47], [1.2, 5.67, 38.47], [5.5, 9.07, 38.48], [2.66, 7.36, 37.83], [5.54, 5.06, 36.79], [1.21, 6.75, 36.04], [4.07, 6.76, 36.04], [2.58, 10.14, 36.05], [5.55, 8.48, 35.29], [2.65, 6.26, 34.42], [3.98, 7.98, 33.67], [1.33, 7.98, 33.7], [5.44, 11.0, 33.5], [2.7, 9.72, 33.4], [2.64, 3.75, 53.43], [3.97, 19.02, 53.14], [1.31, 19.02, 53.14], [5.5, 2.39, 53.08], [2.64, 0.32, 52.48], [5.52, 18.51, 51.62], [1.23, 20.34, 50.78], [4.03, 20.34, 50.78], [2.62, 3.36, 50.76], [5.51, 1.62, 50.11], [2.64, 19.75, 48.98], [4.06, 1.12, 48.29], [1.2, 1.12, 48.29], [5.5, 4.51, 48.3], [2.63, 2.81, 47.59], [5.51, 0.55, 46.52], [1.18, 2.26, 45.84], [4.08, 2.26, 45.84], [2.62, 19.21, 45.85], [5.51, 3.95, 45.13], [2.64, 1.69, 44.07], [4.06, 3.39, 43.38], [1.2, 3.4, 43.38], [5.5, 20.35, 43.39], [2.63, 18.65, 42.68], [5.51, 2.83, 41.62], [1.18, 4.53, 40.93], [4.08, 4.53, 40.93], [2.62, 1.15, 40.94], [5.51, 19.79, 40.22], [2.64, 3.97, 39.16], [4.06, 19.23, 38.47], [1.2, 19.23, 38.47], [5.5, 2.29, 38.48], [2.69, 0.63, 37.83], [5.56, 18.83, 36.67], [1.28, 0.12, 36.01], [4.12, 0.13, 36.03], [2.6, 3.52, 36.11], [5.64, 1.97, 35.07], [2.72, 20.12, 34.34], [4.09, 1.34, 33.57], [1.37, 1.35, 33.57], [5.56, 4.44, 33.25], [2.77, 2.97, 32.73], [2.64, 17.31, 53.43], [3.97, 12.24, 53.14], [1.31, 12.24, 53.14], [5.5, 15.95, 53.08], [2.64, 13.88, 52.48], [5.52, 11.73, 51.62], [1.23, 13.56, 50.78], [4.03, 13.56, 50.78], [2.62, 16.92, 50.76], [5.51, 15.18, 50.11], [2.64, 12.97, 48.98], [4.06, 14.68, 48.29], [1.2, 14.68, 48.29], [5.5, 18.07, 48.3], [2.63, 16.37, 47.59], [5.51, 14.11, 46.52], [1.18, 15.82, 45.84], [4.08, 15.82, 45.84], [2.62, 12.43, 45.85], [5.51, 17.51, 45.13], [2.64, 15.25, 44.07], [4.06, 16.95, 43.38], [1.2, 16.96, 43.38], [5.5, 13.57, 43.39], [2.63, 11.87, 42.68], [5.51, 16.39, 41.62], [1.18, 18.09, 40.93], [4.08, 18.09, 40.93], [2.62, 14.71, 40.94], [5.51, 13.01, 40.22], [2.64, 17.53, 39.16], [4.06, 12.45, 38.47], [1.2, 12.45, 38.47], [5.5, 15.85, 38.48], [2.57, 14.07, 37.64], [5.47, 11.98, 36.65], [1.05, 13.62, 36.01], [4.08, 13.59, 35.98], [2.69, 17.0, 36.0], [5.39, 15.21, 35.33], [2.66, 13.26, 33.33], [4.0, 14.96, 33.45], [1.17, 14.96, 33.43], [5.71, 18.28, 33.54], [2.4, 16.69, 33.38]], "largest_force_eV_per_A": 0.017}, "notes_on_the_results": {"warnings": ["K₃As's bare levels, and so the dipole, are those of its partly filled plane, and may be far from a real surface's. So may the line-up, where the crystals hardly bond.", "The slab of Bi₂O₂Se carries a field. The values are less sure for that.", "The joined cell has rearranged, moving an atom of K in K₃As by 3.6 Å, and another search could end elsewhere.", "The comparison with measurements had no search of the whole zone, and took every spin–orbit shift from r²SCAN, so it doesn't test how the edges of Bi₂O₂Se are found here."], "why_null": "Values of valence_offset_eV, conduction_offset_eV, interface_dipole_eV and alignment that aren't known to be sound are left out."}, "run_times": ["structure search with the learned potential PET-MAD and D3 (215 atoms): 571 s on 16 vCPUs (Intel Xeon).", "r²SCAN+rVV10 potentials and edges of a bulk crystal in our DFT code, 2 runs (5 to 8 atoms): 5 s each on 16 vCPUs (AMD EPYC).", "HSE06 band edges of a bulk crystal in our DFT code, 2 runs (5 to 8 atoms): 6 to 9 s each on 16 vCPUs (AMD EPYC).", "r²SCAN+rVV10 relaxation of a slab in our DFT code (215 atoms): 1,354 s on 60 vCPUs (Intel Xeon).", "r²SCAN+rVV10 single point of a slab in our DFT code (215 atoms): 454 s on 60 vCPUs (Intel Xeon).", "r²SCAN+rVV10 relaxation of a slab in our DFT code, 2 runs (80 to 135 atoms): 120 to 326 s each on 16 vCPUs (AMD EPYC).", "r²SCAN+rVV10 single point of a slab in our DFT code, 2 runs (80 to 135 atoms): 121 to 205 s each on 16 vCPUs (AMD EPYC, Intel Xeon).", "HSE06 band edges of K₃As, at listed points and over the zone, in our DFT code (8 atoms): 12 s on 16 vCPUs (Intel Xeon).", "HSE06 band edges of Bi₂O₂Se, at listed points and over the zone, in our DFT code (5 atoms): 14 s on 16 vCPUs (AMD EPYC).", "HSE06 band edges of Bi₂O₂Se over the zone, without and with spin–orbit coupling, each started from r²SCAN, in our DFT code (5 atoms): 34 s on 16 vCPUs (Intel Xeon)."]}